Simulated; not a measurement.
{"material": "Fm-3m Co₂FeAl(111) on P4₂/nmc HfO₂(101)", "family": "metals on semiconductors and insulators", "design": {"substrate": "HfO2 P4_2/nmc", "film": "Co2FeAl", "fit": 1}, "method": "One abrupt interface between two stoichiometric slabs in vacuum, at 0 K, with the film strained to the substrate. Indices are on the axes of each space group's standard setting. Each crystal was relaxed beforehand in r²SCAN+rVV10 in VASP. The learned potential PET-MAD ranked its faces and endings, and with D3 chose the arrangement, and but for magnetic metals and some other magnets set the film's thinning and inner displacements and each slab's far face, which DFT holds as they are. r²SCAN+rVV10 in our DFT code (PAW, 480 eV, dipole correction) relaxed up to 6 Å on each side of the interface, and the same atoms of each slab alone, for up to three pairs of endings. The values are those of the pair with the highest work of separation less the cost of its two cuts, which is the potential's less what the bare slabs gain in DFT. Band edges are those of the unstrained bulk crystals in HSE06, plus any spin–orbit shift from r²SCAN in VASP, lined up by the atoms' potentials in each slab's middle, and followed to the interface along any field there.", "check_against_measurements": {"summary": "The barriers were compared with published measurements on 249 pairs, whatever face was measured and with a pair's two barriers related by its measured gap, and were 0.45 eV off for electrons and 0.53 for holes (root mean square), with the largest misses on wide gaps. Their differences between two substrates under one metal beat predicting none, though for electrons only narrowly without the gaps of over 5 eV, but those between two metals on one substrate didn't: they were 0.44 eV off against 0.38, though 70% of those measured at 0.2 eV or more had the right sign. The works were compared with those of 62 pairs, mostly from liquid drops on ceramics or glass and then raised by 28% (the median by which the solid metals' calculated surface energies exceed their liquids' measured surface tensions), and were 0.76 J/m² too high on average, most of all on nitrides, SiC and diamond, and their differences were worse than predicting none (1.04 against 0.54 J/m²). The dipole is unchecked. Where two metals' barriers were calculated to differ by 0.65 eV or more, the measured difference was typically a third of that, so a ranking of metals is the calculation's, and may not hold in real contacts. The 25 electron barriers that were calculated at 0.6 eV or less, with 1.5 eV or more for holes, were 0.5 eV too low on average. About a fifth of the library was added after this comparison: most of its magnets, ordered alloys and semimetals, every crystal of over 24 atoms, and those with Pr, Nd or a noble gas. Eleven electron barriers with those metals, seven of them Cr's, were then 0.77 eV off, or 0.43 without Cr on BN, which was 2.2 eV too low. Three more were stopped unfinished.", "properties": {"electron barrier": {"bar": "missed, with an error in a change of substrate of 0.63 eV, against a bar of 0.40 and 1.31 for predicting no change", "least_change_taken_as_resolved": "0.65 eV"}, "hole barrier": {"bar": "missed, with an error in a change of substrate of 0.80 eV, against a bar of 0.40 and 1.71 for predicting no change", "least_change_taken_as_resolved": "0.8 eV"}}, "failed": {"a barrier's change between two metals on one substrate": "an error of 0.44 eV, against a bar of 0.40 and 0.38 for predicting no change", "work of separation": "an error in a change of 1.04 J/m², against a bar of 0.45 and 0.54 for predicting no change"}}, "known_limit": "Against measurements of liquid metals on crystals with a gap, this method's works of separation did worse than predicting no change. They are those of ideal, clean faces, and can be many times the measured ones, above all on diamond, SiC and nitrides.", "warnings": ["Nothing tests how far the two crystals would react in time, or whether this interface could be grown. Other faces, endings or oxygen contents can give very different values."], "substrate": {"formula": "HfO2", "space_group": "P4_2/nmc", "lattice_lengths_A": [3.564, 3.564, 5.152], "face": "(101)", "cells_in_the_ending": 1, "outer_planes_before_relaxing": "O₂, Hf₂ at 0.9 Å, O₂ at 1.6 Å, O₂ at 3.1 Å", "on_the_relaxed_bare_face": "each element's outermost atom lies at a depth of 0.0 Å for O and 0.8 Å for Hf", "hse06_gap_eV": 6.3, "r2scan_rvv10_gap_without_spin_orbit_coupling_eV": 5.16, "spin_orbit_coupling_included": true, "bare_ionisation_energy_eV": 8.32, "bare_electron_affinity_eV": 2.02}, "film": {"formula": "Co2FeAl", "space_group": "Fm-3m", "lattice_lengths_A": [5.644, 5.644, 5.644], "face": "(111)", "cells_in_the_ending": 1, "outer_planes_before_relaxing": "Al, Co at 0.8 Å, Fe at 1.6 Å, Co at 2.4 Å", "on_the_relaxed_bare_face": "each element's outermost atom lies at a depth of 0.0 Å for Al, 0.7 Å for Co and 1.4 Å for Fe", "note": "The lattice lengths are the unstrained crystal's, and the bare levels the strained film's.", "bare_work_function_eV": 4.57}, "fit": "3 cells of Co₂FeAl(111) on 2 of HfO₂(101), with [11-2] along [010], in 44.7 Å² and 132 atoms; the film is strained by +4.7% and +3.1% in the plane and −4.3% along its normal", "values": {"electron_barrier_eV": 2.45, "hole_barrier_eV": 3.86, "work_of_separation_J_per_m2": 1.66, "shortest_distance_across_A": 1.78, "interface_dipole_eV": 0.1}, "standard_errors": {}, "definitions": {"electron_barrier_eV": "The substrate's conduction edge less the Fermi level.", "hole_barrier_eV": "The Fermi level less the substrate's valence edge.", "work_of_separation_J_per_m2": "The energy to part the interface into two relaxed slabs, with the film still strained.", "shortest_distance_across_A": "The shortest distance between an atom of the substrate and one of the film.", "interface_dipole_eV": "How far joining raises the film's levels against the substrate's, from where a common vacuum level puts them."}, "search": ["the learned potential PET-MAD, with D3's dispersion, relaxed 30 placings of 3 pairs of endings, and has a work of separation of 1.65 J/m² for this one", "HfO₂ ends, before relaxing and in one cell of its face, in O₂, Hf₂ at 0.9 Å, O₂ at 1.6 Å, O₂ at 3.1 Å", "Co₂FeAl ends, before relaxing and in one cell of its face, in Al, Co at 0.8 Å, Fe at 1.6 Å, Co at 2.4 Å", "the potential has no spin, and was given Ni in place of Co and Cr in place of Fe", "in the search, ferromagnetic Co₂FeAl kept its bulk's structure throughout"], "other_endings": ["in the same DFT with Co₂FeAl ending in Co, Fe at 0.8 Å, Co at 1.6 Å, Al at 2.4 Å, which ranks 0.07 J/m² behind: electron barrier 2.67 eV, hole barrier 3.63 eV, dipole −0.55 eV and work of separation 1.52 J/m², with a bare work function of 4.15 eV for Co₂FeAl and Co–O nearest across (its joined cell's furthest atom, of O, moved 0.56 Å)", "in the same DFT with Co₂FeAl ending in Fe, Co at 0.8 Å, Al at 1.6 Å, Co at 2.4 Å, which ranks 0.31 J/m² behind: electron barrier 1.61 eV, hole barrier 4.70 eV, dipole +0.70 eV and work of separation 1.41 J/m², with a bare work function of 4.32 eV for Co₂FeAl and Fe–O nearest across (its joined cell's furthest atom, of O, moved 0.68 Å; less sure, for an unsettled relaxation)"], "bonding": "shortest distance across 1.78 Å (Al–O, the film's atom first); contacts within 1.17 times their covalent radii and 0.7 Å of both atoms' shortest: Al–O 6.7 per nm² at 1.78–1.89 Å, Co–Hf 4.5 per nm² at 3.36–3.39 Å", "structure": {"cell_A": [[-7.128, 0.0, 0.0], [-3.564, -6.265, 0.0], [0.0, 0.0, 46.08]], "symbols": "O O Hf Hf O O O O Hf Hf O O O O Hf Hf O O O O Hf Hf O O O O Hf Hf O O O O Hf Hf O O O O Hf Hf O O O O Hf Hf O O O O Hf Hf O O O O Hf Hf O O O O Hf Hf O O O O Hf Hf O O O O Hf Hf O O O O Hf Hf O O Co Fe Co Al Co Fe Co Al Co Fe Co Al Co Fe Co Al Co Fe Co Al Co Fe Co Al Co Fe Co Al Co Fe Co Al Co Fe Co Al Co Fe Co Al Co Fe Co Al Co Fe Co Al", "substrate_atoms": 84, "positions_from_the_learned_potential_A": [[-5.36, -0.58, 6.6], [-7.13, -4.03, 6.8], [-7.12, -1.74, 7.53], [-5.35, -4.96, 7.44], [-5.34, -2.62, 8.12], [-7.13, -6.15, 8.36], [-5.35, -4.76, 9.5], [-7.13, -2.0, 9.77], [-7.13, -5.99, 10.41], [-5.35, -2.88, 10.36], [-5.35, -0.59, 10.99], [-7.13, -4.12, 11.26], [-5.35, -2.7, 12.45], [-7.13, -6.24, 12.73], [-7.13, -3.96, 13.32], [-5.35, -0.83, 13.32], [-5.35, -4.82, 13.91], [-7.13, -2.1, 14.2], [-5.35, -0.67, 15.38], [-7.13, -4.22, 15.66], [-7.13, -1.94, 16.25], [-5.35, -5.07, 16.25], [-5.35, -2.79, 16.84], [-7.13, -0.07, 17.13], [-5.35, -4.91, 18.31], [-7.13, -2.19, 18.59], [-7.13, -6.17, 19.18], [-5.35, -3.04, 19.18], [-5.35, -0.76, 19.77], [-7.13, -4.31, 20.06], [-5.4, -2.88, 21.29], [-7.16, -0.25, 21.56], [-7.08, -4.21, 22.09], [-5.3, -0.94, 22.12], [-5.24, -4.99, 22.82], [-7.29, -2.48, 23.18], [-5.77, -0.59, 24.15], [-7.21, -4.98, 24.47], [-7.03, -1.87, 25.09], [-5.23, -5.12, 24.86], [-5.36, -3.11, 25.3], [-3.87, -6.18, 26.12], [-1.8, -0.58, 6.6], [-3.56, -4.03, 6.8], [-3.55, -1.74, 7.53], [-8.92, -4.96, 7.44], [-1.78, -2.62, 8.12], [-3.57, -6.15, 8.36], [-8.91, -4.76, 9.5], [-3.56, -2.0, 9.77], [-3.56, -5.99, 10.41], [-1.78, -2.88, 10.36], [-1.78, -0.59, 10.99], [-3.56, -4.12, 11.26], [-1.78, -2.7, 12.45], [-3.56, -6.24, 12.73], [-3.56, -3.96, 13.32], [-1.78, -0.83, 13.32], [-8.91, -4.82, 13.91], [-3.56, -2.1, 14.2], [-1.78, -0.67, 15.38], [-3.56, -4.22, 15.66], [-3.56, -1.94, 16.25], [-8.91, -5.07, 16.25], [-1.78, -2.79, 16.84], [-3.56, -0.07, 17.13], [-8.91, -4.91, 18.31], [-3.56, -2.19, 18.59], [-3.56, -6.17, 19.18], [-1.78, -3.04, 19.18], [-1.78, -0.76, 19.77], [-3.56, -4.31, 20.06], [-1.84, -2.85, 21.26], [-3.47, -0.16, 21.58], [-3.49, -4.11, 22.06], [-1.75, -1.07, 22.15], [-8.89, -5.06, 22.34], [-3.67, -2.24, 23.08], [-1.83, -0.96, 24.35], [-3.25, -4.37, 24.46], [-3.31, -2.38, 25.06], [-8.82, -5.38, 25.53], [-8.56, -3.16, 25.94], [-4.15, -0.85, 26.1], [-7.93, -3.43, 39.48], [-1.99, -1.34, 38.7], [-3.18, -3.43, 37.92], [-7.93, -3.43, 37.14], [-1.99, -1.34, 36.36], [-3.18, -3.43, 35.58], [-7.93, -3.43, 34.8], [-1.99, -1.34, 34.02], [-3.18, -3.43, 33.24], [-7.93, -3.43, 32.46], [-1.99, -1.34, 31.68], [-3.18, -3.43, 30.9], [-7.93, -3.43, 30.12], [-1.99, -1.34, 29.34], [-3.18, -3.43, 28.56], [-7.93, -3.43, 27.78], [-4.37, -1.34, 39.48], [-9.12, -5.52, 38.7], [-6.75, -1.34, 37.92], [-4.37, -1.34, 37.14], [-9.12, -5.52, 36.36], [-6.75, -1.34, 35.58], [-4.37, -1.34, 34.8], [-9.12, -5.52, 34.02], [-6.75, -1.34, 33.24], [-4.37, -1.34, 32.46], [-9.12, -5.52, 31.68], [-6.75, -1.34, 30.9], [-4.37, -1.34, 30.12], [-9.12, -5.52, 29.34], [-6.75, -1.34, 28.56], [-4.37, -1.34, 27.78], [-4.37, -5.52, 39.48], [-5.56, -3.43, 38.7], [-6.75, -5.52, 37.92], [-4.37, -5.52, 37.14], [-5.56, -3.43, 36.36], [-6.75, -5.52, 35.58], [-4.37, -5.52, 34.8], [-5.56, -3.43, 34.02], [-6.75, -5.52, 33.24], [-4.37, -5.52, 32.46], [-5.56, -3.43, 31.68], [-6.75, -5.52, 30.9], [-4.37, -5.52, 30.12], [-5.56, -3.43, 29.34], [-6.75, -5.52, 28.56], [-4.37, -5.52, 27.78]], "relaxed_positions_A": [[-5.36, -0.58, 6.6], [-7.13, -4.03, 6.8], [-7.12, -1.74, 7.53], [-5.35, -4.96, 7.44], [-5.34, -2.62, 8.12], [-7.13, -6.15, 8.36], [-5.35, -4.76, 9.5], [-7.13, -2.0, 9.77], [-7.13, -5.99, 10.41], [-5.35, -2.88, 10.36], [-5.35, -0.59, 10.99], [-7.13, -4.12, 11.26], [-5.35, -2.7, 12.45], [-7.13, -6.24, 12.73], [-7.13, -3.96, 13.32], [-5.35, -0.83, 13.32], [-5.35, -4.82, 13.91], [-7.13, -2.1, 14.2], [-5.35, -0.67, 15.38], [-7.13, -4.22, 15.66], [-7.13, -1.94, 16.25], [-5.35, -5.07, 16.25], [-5.35, -2.79, 16.84], [-7.13, -0.07, 17.13], [-5.35, -4.91, 18.31], [-7.13, -2.19, 18.59], [-7.13, -6.17, 19.18], [-5.35, -3.04, 19.18], [-5.35, -0.76, 19.77], [-7.13, -4.31, 20.06], [-5.37, -2.88, 21.28], [-7.15, -0.3, 21.5], [-7.06, -4.23, 22.14], [-5.29, -0.94, 22.11], [-5.21, -5.02, 22.8], [-7.32, -2.47, 23.15], [-5.74, -0.6, 24.08], [-7.18, -4.99, 24.34], [-6.98, -1.88, 25.08], [-5.22, -5.13, 24.91], [-5.35, -3.1, 25.19], [-3.69, -6.29, 26.15], [-1.8, -0.58, 6.6], [-3.56, -4.03, 6.8], [-3.55, -1.74, 7.53], [-8.92, -4.96, 7.44], [-1.78, -2.62, 8.12], [-3.57, -6.15, 8.36], [-8.91, -4.76, 9.5], [-3.56, -2.0, 9.77], [-3.56, -5.99, 10.41], [-1.78, -2.88, 10.36], [-1.78, -0.59, 10.99], [-3.56, -4.12, 11.26], [-1.78, -2.7, 12.45], [-3.56, -6.24, 12.73], [-3.56, -3.96, 13.32], [-1.78, -0.83, 13.32], [-8.91, -4.82, 13.91], [-3.56, -2.1, 14.2], [-1.78, -0.67, 15.38], [-3.56, -4.22, 15.66], [-3.56, -1.94, 16.25], [-8.91, -5.07, 16.25], [-1.78, -2.79, 16.84], [-3.56, -0.07, 17.13], [-8.91, -4.91, 18.31], [-3.56, -2.19, 18.59], [-3.56, -6.17, 19.18], [-1.78, -3.04, 19.18], [-1.78, -0.76, 19.77], [-3.56, -4.31, 20.06], [-1.88, -2.82, 21.23], [-3.46, -0.18, 21.55], [-3.48, -4.08, 22.08], [-1.73, -1.06, 22.2], [-8.89, -5.05, 22.28], [-3.62, -2.23, 23.08], [-1.81, -0.93, 24.38], [-3.26, -4.4, 24.44], [-3.3, -2.38, 25.08], [-8.77, -5.36, 25.46], [-8.54, -3.16, 25.79], [-4.17, -0.84, 26.11], [-8.01, -3.43, 39.44], [-2.07, -1.34, 38.66], [-3.25, -3.43, 37.88], [-8.01, -3.43, 37.1], [-2.07, -1.34, 36.32], [-3.25, -3.43, 35.54], [-8.01, -3.43, 34.76], [-2.07, -1.34, 33.98], [-3.25, -3.43, 33.2], [-8.0, -3.43, 32.37], [-2.06, -1.33, 31.56], [-3.26, -3.44, 30.81], [-8.0, -3.42, 29.99], [-2.07, -1.36, 29.14], [-3.27, -3.45, 28.47], [-8.12, -3.35, 27.63], [-4.44, -1.34, 39.44], [-9.2, -5.52, 38.66], [-6.82, -1.34, 37.88], [-4.44, -1.34, 37.1], [-9.2, -5.52, 36.32], [-6.82, -1.34, 35.54], [-4.44, -1.34, 34.76], [-9.2, -5.52, 33.98], [-6.82, -1.34, 33.2], [-4.44, -1.34, 32.38], [-9.18, -5.52, 31.54], [-6.8, -1.34, 30.8], [-4.42, -1.33, 30.02], [-9.14, -5.48, 29.1], [-6.82, -1.4, 28.4], [-4.48, -1.51, 27.74], [-4.44, -5.52, 39.44], [-5.63, -3.43, 38.66], [-6.82, -5.52, 37.88], [-4.44, -5.52, 37.1], [-5.63, -3.43, 36.32], [-6.82, -5.52, 35.54], [-4.44, -5.52, 34.76], [-5.63, -3.43, 33.98], [-6.82, -5.52, 33.2], [-4.44, -5.52, 32.37], [-5.63, -3.44, 31.55], [-6.8, -5.51, 30.73], [-4.41, -5.54, 30.0], [-5.65, -3.45, 29.09], [-6.79, -5.47, 28.21], [-4.33, -5.49, 27.7]], "largest_force_eV_per_A": 0.045}, "run_times": ["structure search with the learned potential PET-MAD and D3 (132 atoms): 270 s on 16 vCPUs (AMD EPYC).", "r²SCAN+rVV10 potentials and edges of a bulk crystal in our DFT code (6 atoms): 4 s on 16 vCPUs (AMD EPYC).", "HSE06 band edges of a bulk crystal in our DFT code (6 atoms): 7 s on 16 vCPUs (AMD EPYC).", "r²SCAN+rVV10 relaxation of a slab in our DFT code, 11 runs (48 to 132 atoms): 87 to 4,394 s each on 16 vCPUs (AMD EPYC, Intel Xeon).", "r²SCAN+rVV10 single point of a slab in our DFT code, 3 runs (132 atoms): 573 to 1,677 s each on 60 vCPUs (AMD EPYC).", "r²SCAN+rVV10 single point of a slab in our DFT code, 4 runs (48 to 84 atoms): 103 to 397 s each on 16 vCPUs (AMD EPYC, Intel Xeon).", "r²SCAN+rVV10 relaxation of a slab in our DFT code (132 atoms): 11,492 s on 16 vCPUs (AMD EPYC)."]}